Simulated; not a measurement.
{"reaction": "Ta(CH3O)5 + Si2H6 → TaH(CH3O)4 + CH3OSiH2SiH3", "what": "Exchange of ligands in the gas: CH3O on Ta changes places with H on the Si of Si2H6.", "about": "One reaction of two uncharged molecules in the gas. The first is a precursor for atomic layer or chemical vapour deposition, a fragment of one or the product of its earlier exchanges, and the other a co-reactant, etchant, by-product or radical that it may meet. Such reactions run where doses overlap, and are only analogues of those on a surface. The reaction was listed by rule, so the same pair may react faster in another way, and its molecules may never have been made. Each is taken as a monomer, though some, such as BH3 and many of Al's, dimerise. Formulas show which atoms are joined, and no multiple bonds.", "method": {"program": "PySCF 2.15.1, in Gaussian basis sets with density fitting. Elements beyond Kr have scalar-relativistic core potentials, and lighter ones no relativity.", "search": "The learned potential OrbMol-v2 searched each molecule's shapes, conformers and spins. It sought the path from random guesses with the bonds half made, and by drawing the free molecules together, and followed each saddle down on both sides. Isomers of one complex are taken to interconvert freely.", "structures": "The lowest few forms of each molecule and the lowest path's saddles were relaxed in ωB97X-D3(BJ), in def2-TZVP with def2-SVP on C and H. So were that path's intermediates, and the reactants' complex and the deepest one where the potential binds them by over 34 kJ/mol, in one whole spin. That functional also gave the harmonic vibrations (by finite differences), the dipoles, the Mayer bond orders and the Hirshfeld charges, whose free atoms are spherical, spin-restricted Hartree–Fock ones.", "energies": "Single points on those structures in def2-TZVPD, with no counterpoise correction. ωB97M-V is the main method, and each molecule has the spin that is lowest in it. Open shells are unrestricted, and so is a singlet saddle, pair's complex or molecule with a partly filled d shell, where ωB97X-D3(BJ) finds that lower. Those states were tested for stability only in that functional, from which the others start. The d⁰ molecules of Cr, Ru and Os were tested too, unless a doubt says otherwise, but are taken as open shells only where all four functionals prefer that by 8 kJ/mol or more, since exact exchange favours it. Other singlet molecules are restricted and untested. r²SCAN has no exact exchange, and usually puts barriers too low. Spin–orbit coupling is left out, but for the levels of free O, OH and halogen atoms, which are from separate first-order PBE0 runs in our DFT code.", "thermal_terms": "Ideal gases at 1 bar, of rigid rotors with unscaled harmonic vibrations, each in one conformer. The entropy of modes under about 100 cm⁻¹ is damped by Grimme's formula. All the methods share these terms.", "rates": "Transition-state theory from the free reactants over each saddle, with Eckart's tunnelling. That is in series with their meeting, as hard spheres 5 Å across, and with the products' parting, by detailed balance with such a meeting (or for a single product, with its falling apart at kT/h). They're forward rates, in the limit of high pressure, with any complex in a steady state. An error of 10 kJ/mol changes one eightfold at 300 °C. The shared entropies' error can be tenfold too, and isn't in the spread."}, "known_errors": ["Against measurements on small molecules, ωB97M-V missed three of our five marks. Its reaction enthalpies are off by 7 kJ/mol on average (8%) in 27 cases with no transition metal, which passed, and by 20 (24%) in 14 with one, which missed. Its 16 rates of abstraction are off threefold on average, which passed. Its 12 other rates are off twentyfold, and their changes between like cases by 106%, which missed. The worst are its only two of transition metals: Ti(NMe2)4 with NH3 is ten million times too slow, for no known reason, and Fe(CO)4 with H2, which changes spin, 20,000 times too fast. Its 20 activation energies are off by 7 kJ/mol (42%), which missed. In that order CCSD(T), which lacks that Ti case, is off by 6%, 16%, elevenfold, eightfold and 21%. Four more cases have no calculated rate. Nearly all the rates are of silanes and germanes, and none is of Mo, W, Ru, Rh or Ir, nor of an exchange between centres, a silylation, an addition to an oxo or a transfer of O.", "In 47 random cases with a rate, most of them small, a separate search from other random starts gave one over ten times higher in 1 (2%), by 300,000 times, and over ten times lower in 2.", "DFT refines only the potential's lowest saddle for a stage, unless that fails. "], "molecules": {"Ta(CH3O)5": {"spin": "singlet", "reacting_bonds": ["Ta–O 1.92 Å, order 1.05"], "charges_e": ["Ta +0.87"], "dipole_D": 1.15, "symmetry_number": 1}, "Si2H6": {"spin": "singlet", "reacting_bonds": ["Si–H 1.49 Å, order 0.95"], "charges_e": ["Si +0.20"], "dipole_D": 0.0, "symmetry_number": 6}, "TaH(CH3O)4": {"spin": "singlet", "reacting_bonds": ["Ta–H 1.79 Å, order 0.98"], "charges_e": ["Ta +0.78"], "dipole_D": 1.76, "symmetry_number": 1}, "CH3OSiH2SiH3": {"spin": "singlet", "reacting_bonds": ["Si–O 1.65 Å, order 1.14"], "charges_e": ["Si +0.29"], "dipole_D": 1.21, "symmetry_number": 1}}, "reaction_enthalpy_at_298_K_kJ_mol": {"ωB97M-V": 47.7, "PW6B95-D3(BJ)": 50.0, "PBE0-D3(BJ)": 49.4, "r²SCAN-D4": 55.0, "range": "7.3 kJ/mol, 14% of their mean size", "signs": "agree"}, "of_which_zero_point_kJ_mol": 1.5, "reaction_entropy_at_298_K_J_mol_K": 19.3, "ωB97M-V_reaction_free_energy_at_1_bar_kJ_mol": {"100 °C": 40.9, "200 °C": 39.6, "300 °C": 38.5, "400 °C": 37.4}, "paths": [{"whole_spin": "singlet", "tries": 200, "path": "The lowest found. A lower one may exist.", "stages": [{"saddle_between": "the reactants' complex and the products' complex, by descents on the potential, whose saddle is like this one", "imaginary_mode_cm-1": "82i", "enthalpy_over_the_free_reactants_at_298_K_kJ_mol": {"ωB97M-V": 25.3, "PW6B95-D3(BJ)": 20.9, "PBE0-D3(BJ)": 21.1, "r²SCAN-D4": 24.2, "range": "4.4 kJ/mol, 19% of their mean size", "signs": "agree"}, "of_which_zero_point_kJ_mol": 7.6, "entropy_at_298_K_J_mol_K": -187.5, "parting": ["Ta–O 2.11 Å, order 0.49", "Si–H 1.61 Å, order 0.56"], "forming": ["Ta–H 2.01 Å, order 0.35", "Si–O 1.87 Å, order 0.57"], "other_bonds_between_the_two": ["Ta–Si 3.06 Å, order 0.19"], "charge_on_the_first_reactants_atoms_e": 0.16, "structure_Å": "Ta 0.00 0.00 0.00; C -1.00 2.92 -0.09; H -0.71 2.99 0.98; H -2.09 3.06 -0.18; H -0.50 3.74 -0.64; O -0.61 1.68 -0.63; C 2.58 -0.57 -1.57; H 1.93 -1.01 -2.34; H 3.09 0.32 -2.00; H 3.35 -1.30 -1.27; O 1.83 -0.18 -0.44; C -0.32 0.55 3.09; H 0.31 1.15 3.77; H -0.27 -0.51 3.41; H -1.36 0.90 3.18; O 0.14 0.68 1.78; C 0.50 -3.07 0.60; H 1.58 -2.91 0.72; H 0.17 -3.88 1.26; H 0.28 -3.35 -0.45; O -0.19 -1.88 0.94; C -1.78 -0.81 -2.42; H -2.64 -1.30 -1.94; H -2.05 0.24 -2.65; H -1.56 -1.33 -3.37; O -0.66 -0.84 -1.58; Si -4.18 -1.14 1.82; H -4.83 -0.44 0.66; H -4.06 -0.11 2.90; H -5.12 -2.18 2.31; Si -2.04 -1.94 1.21; H -1.76 -2.76 2.43; H -1.84 -0.42 0.68; H -2.32 -2.80 0.03"}], "lowest_complexes_found": [{"what": "the products' complex", "enthalpy_over_the_free_reactants_at_298_K_kJ_mol": {"ωB97M-V": -7.9, "PW6B95-D3(BJ)": -4.8, "PBE0-D3(BJ)": -0.1, "r²SCAN-D4": 4.1, "range": "12.0 kJ/mol, of values near zero", "signs": "differ"}, "entropy_at_298_K_J_mol_K": -186.9, "parting": ["Ta–O 2.28 Å, order 0.27", "Si–H 2.33 Å, order 0.10"], "forming": ["Ta–H 1.84 Å, order 0.82", "Si–O 1.70 Å, order 0.90"], "charge_on_the_first_reactants_atoms_e": 0.03}]}], "rates": {"°C": [100, 200, 300, 400], "log10_rate_constant_cm3_per_molecule_and_s": {"ωB97M-V": [-19.8, -18.9, -18.4, -17.9], "PW6B95-D3(BJ)": [-19.2, -18.5, -17.9, -17.6], "PBE0-D3(BJ)": [-19.2, -18.5, -18.0, -17.6], "r²SCAN-D4": [-19.7, -18.8, -18.2, -17.8], "range": [0.6, 0.4, 0.5, 0.3]}, "ωB97M-V_log10_chance_per_collision": [-10.3, -9.5, -8.9, -8.5], "ωB97M-V_limited_at_300_°C_by": "a saddle", "ωB97M-V_tunnelling_factor_at_the_highest_saddle": [1.0, 1.0, 1.0, 1.0]}, "run_times": ["search over shapes, conformers and spins, with the learned potential OrbMol-v2 (26 atoms): 218 s on 16 vCPUs (AMD EPYC).", "ωB97X-D3(BJ) relaxations and vibrations, and single points in four functionals, in PySCF (26 atoms): 2,160 s on 16 vCPUs (AMD EPYC).", "search over shapes, conformers and spins, with the learned potential OrbMol-v2, 3 runs (8 to 22 atoms): 16 to 107 s each on 4 vCPUs (AMD EPYC, Intel Xeon).", "ωB97X-D3(BJ) relaxations and vibrations, and single points in four functionals, in PySCF (8 atoms): 60 s on 4 vCPUs (AMD EPYC).", "ωB97X-D3(BJ) relaxations and vibrations, and single points in four functionals, in PySCF, 2 runs (12 to 22 atoms): 173 to 2,447 s each on 8 vCPUs (AMD EPYC, Intel Xeon).", "search for a reaction's path, with the learned potential OrbMol-v2, 2 runs (34 atoms): 2,346 to 2,556 s each on 16 vCPUs (AMD EPYC, Intel Xeon).", "ωB97X-D3(BJ) saddle search and vibrations, and single points in four functionals, in PySCF (34 atoms): 3,325 s on 32 vCPUs (AMD EPYC).", "ωB97X-D3(BJ) relaxation of a complex, its vibrations, and single points in four functionals, in PySCF (34 atoms): 4,825 s on 32 vCPUs (Intel Xeon)."]}